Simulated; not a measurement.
{"series": "Wet etching by OH⁻, with 1 further water molecule: Si(OH)₃ bound to N", "what_changes": "the group that leaves", "about": "These values are gathered from the members' own records, and the series may have further members that aren't given here. A pair of members is compared in the methods that have both. The methods disagree on it if two put it in opposite orders, each by more than any stated margin, and it's otherwise too close to tell if one is within that margin. Signs are counted likewise. A percentage is null where the mean size is within the margin. Agreement between methods doesn't show that they're right.", "quantities": [{"quantity": "the free-energy barrier at 25 °C, in kJ/mol, as the largest rise from the separate reactants, their complex or an intermediate", "methods_and_checks": ["Each cluster is a free molecule, whose name gives the bond that breaks after a dash, or as atoms 1 and 2 of its SMILES, and one step's rate isn't a film's etch rate. The functionals' values are def2-TZVPD single points by PySCF 2.15.1, in SMD water unless another continuum is named, on B3LYP-D4's structures, which a learned potential proposed, and with B3LYP-D4's vibrations. Any CCSD(T) is Psi4 1.11's DLPNO, with MP2's correction to the basis limit and ωB97M-V's solvation. The separate reactants are the cluster alone, and the etchant with its waters, each at 1 mol/L but for water, which is pure. Every method's barrier is along the path whose top is the lowest found by ωB97M-V, though it may start from a minimum beside that path, and every method's highest free energy is on that same path, which needn't be the lowest by the other methods. These calculations missed their check against measurements. ωB97M-V's barriers are 13 kJ/mol (17%) off on average for molecules in water, and order 49 of 53 clearly different pairs rightly, but its differences are about as far off as the measured ones are large. Against films' etch rates it's 27 kJ/mol (30%) off for Si, Ge and their compounds, and 44 (54%) too low for metals' oxides. It orders only 24 of 35 clear pairs of films rightly, and wrongly makes nitride faster than silica in dilute HF, and Ge slower than Si in H₂O₂.", "The continuum alone hydrates a small ion too weakly, so with few waters the separate reactants lie too high, by tens of kJ/mol where there are none, and the levels above them are too low. The barrier can still be much higher, with so little water to carry a proton or hydrate the group that leaves.", "Water's own path also runs in such a bath, so a barrier above water's doesn't mean that this etchant slows the step."], "members": [{"member": "Si(OH)₃–NH₂", "note": "Associative.", "ωB97M-V": 46.7, "PBE0-D3(BJ)": 52.8, "r²SCAN-D4": 47.9, "LC-ωPBE-D3(BJ)": 49.8, "CCSD(T)": 50.6, "ωB97M-V in C-PCM": 39.2}, {"member": "Si(OH)₃–NHSiH₃", "note": "Associative.", "ωB97M-V": 51.4, "PBE0-D3(BJ)": 54.6, "r²SCAN-D4": 51.4, "LC-ωPBE-D3(BJ)": 52.3, "CCSD(T)": 54.6, "ωB97M-V in C-PCM": 53.1}], "agreement": {"margin": 4.0, "all methods": {"on_each_member's_sign": {"agree": 2, "disagree": 0}, "on_each_pair's_order": {"agree": 0, "disagree": 0, "too_close_to_tell": 1}}, "PBE0-D3(BJ) against ωB97M-V": {"on_each_member's_sign": {"agree": 2, "disagree": 0}, "on_each_pair's_order": {"agree": 0, "disagree": 0, "too_close_to_tell": 1}, "mean_difference": 4.65, "mean_absolute_difference_as_percent_of_the_mean_size": 9.5, "mean_absolute_difference_in_changes_between_members_as_percent_of_their_mean_size": 61.7}, "r²SCAN-D4 against ωB97M-V": {"on_each_member's_sign": {"agree": 2, "disagree": 0}, "on_each_pair's_order": {"agree": 0, "disagree": 0, "too_close_to_tell": 1}, "mean_difference": 0.6, "mean_absolute_difference_as_percent_of_the_mean_size": 1.2, "mean_absolute_difference_in_changes_between_members_as_percent_of_their_mean_size": 25.5}, "LC-ωPBE-D3(BJ) against ωB97M-V": {"on_each_member's_sign": {"agree": 2, "disagree": 0}, "on_each_pair's_order": {"agree": 0, "disagree": 0, "too_close_to_tell": 1}, "mean_difference": 2.0, "mean_absolute_difference_as_percent_of_the_mean_size": 4.1, "mean_absolute_difference_in_changes_between_members_as_percent_of_their_mean_size": 46.8}, "CCSD(T) against ωB97M-V": {"on_each_member's_sign": {"agree": 2, "disagree": 0}, "on_each_pair's_order": {"agree": 0, "disagree": 0, "too_close_to_tell": 1}, "mean_difference": 3.55, "mean_absolute_difference_as_percent_of_the_mean_size": 7.2, "mean_absolute_difference_in_changes_between_members_as_percent_of_their_mean_size": 14.9}, "ωB97M-V in C-PCM against ωB97M-V": {"on_each_member's_sign": {"agree": 2, "disagree": 0}, "on_each_pair's_order": {"agree": 1, "disagree": 0}, "mean_difference": -2.9, "mean_absolute_difference_as_percent_of_the_mean_size": 9.4, "mean_absolute_difference_in_changes_between_members_as_percent_of_their_mean_size": 195.7}}}, {"quantity": "the path's highest free energy above the separate reactants at 25 °C, in kJ/mol", "methods_and_checks": ["Each cluster is a free molecule, whose name gives the bond that breaks after a dash, or as atoms 1 and 2 of its SMILES, and one step's rate isn't a film's etch rate. The functionals' values are def2-TZVPD single points by PySCF 2.15.1, in SMD water unless another continuum is named, on B3LYP-D4's structures, which a learned potential proposed, and with B3LYP-D4's vibrations. Any CCSD(T) is Psi4 1.11's DLPNO, with MP2's correction to the basis limit and ωB97M-V's solvation. The separate reactants are the cluster alone, and the etchant with its waters, each at 1 mol/L but for water, which is pure. Every method's barrier is along the path whose top is the lowest found by ωB97M-V, though it may start from a minimum beside that path, and every method's highest free energy is on that same path, which needn't be the lowest by the other methods. These calculations missed their check against measurements. ωB97M-V's barriers are 13 kJ/mol (17%) off on average for molecules in water, and order 49 of 53 clearly different pairs rightly, but its differences are about as far off as the measured ones are large. Against films' etch rates it's 27 kJ/mol (30%) off for Si, Ge and their compounds, and 44 (54%) too low for metals' oxides. It orders only 24 of 35 clear pairs of films rightly, and wrongly makes nitride faster than silica in dilute HF, and Ge slower than Si in H₂O₂.", "The continuum alone hydrates a small ion too weakly, so with few waters the separate reactants lie too high, by tens of kJ/mol where there are none, and the levels above them are too low. The barrier can still be much higher, with so little water to carry a proton or hydrate the group that leaves.", "Water's own path also runs in such a bath, so a barrier above water's doesn't mean that this etchant slows the step."], "members": [{"member": "Si(OH)₃–NH₂", "ωB97M-V": 28.1, "PBE0-D3(BJ)": 30.8, "r²SCAN-D4": 24.5, "LC-ωPBE-D3(BJ)": 34.5, "CCSD(T)": 29.9, "ωB97M-V in C-PCM": 12.3}, {"member": "Si(OH)₃–NHSiH₃", "ωB97M-V": 26.8, "PBE0-D3(BJ)": 27.5, "r²SCAN-D4": 20.8, "LC-ωPBE-D3(BJ)": 31.8, "CCSD(T)": 28.7, "ωB97M-V in C-PCM": 16.7}], "agreement": {"margin": 4.0, "all methods": {"on_each_member's_sign": {"agree": 2, "disagree": 0}, "on_each_pair's_order": {"agree": 0, "disagree": 0, "too_close_to_tell": 1}}, "PBE0-D3(BJ) against ωB97M-V": {"on_each_member's_sign": {"agree": 2, "disagree": 0}, "on_each_pair's_order": {"agree": 0, "disagree": 0, "too_close_to_tell": 1}, "mean_difference": 1.7, "mean_absolute_difference_as_percent_of_the_mean_size": 6.2, "mean_absolute_difference_in_changes_between_members_as_percent_of_their_mean_size": null}, "r²SCAN-D4 against ωB97M-V": {"on_each_member's_sign": {"agree": 2, "disagree": 0}, "on_each_pair's_order": {"agree": 0, "disagree": 0, "too_close_to_tell": 1}, "mean_difference": -4.8, "mean_absolute_difference_as_percent_of_the_mean_size": 17.5, "mean_absolute_difference_in_changes_between_members_as_percent_of_their_mean_size": null}, "LC-ωPBE-D3(BJ) against ωB97M-V": {"on_each_member's_sign": {"agree": 2, "disagree": 0}, "on_each_pair's_order": {"agree": 0, "disagree": 0, "too_close_to_tell": 1}, "mean_difference": 5.7, "mean_absolute_difference_as_percent_of_the_mean_size": 20.8, "mean_absolute_difference_in_changes_between_members_as_percent_of_their_mean_size": null}, "CCSD(T) against ωB97M-V": {"on_each_member's_sign": {"agree": 2, "disagree": 0}, "on_each_pair's_order": {"agree": 0, "disagree": 0, "too_close_to_tell": 1}, "mean_difference": 1.85, "mean_absolute_difference_as_percent_of_the_mean_size": 6.7, "mean_absolute_difference_in_changes_between_members_as_percent_of_their_mean_size": null}, "ωB97M-V in C-PCM against ωB97M-V": {"on_each_member's_sign": {"agree": 2, "disagree": 0}, "on_each_pair's_order": {"agree": 0, "disagree": 0, "too_close_to_tell": 1}, "mean_difference": -13.0, "mean_absolute_difference_as_percent_of_the_mean_size": 47.2, "mean_absolute_difference_in_changes_between_members_as_percent_of_their_mean_size": null}}}]}